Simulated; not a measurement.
{"series": "Pairs of F on a site of O with a defect on a site of Y in bixbyite Y2O3, at the charge -1", "what_changes": "the partner", "about": "These values are gathered from the members' own records, and the series may have further members that aren't given here. A pair of members is compared in the methods that have both. The methods disagree on it if two put it in opposite orders, each by more than any stated margin, and it's otherwise too close to tell if one is within that margin. Signs are counted likewise. A percentage is null where the mean size is within the margin. Agreement between methods doesn't show that they're right.", "quantities": [{"quantity": "the relaxation volume with the Fermi level tied to the valence band's edge, in Å³", "methods_and_checks": ["Plane-wave PAW DFT, from supercells' stresses, with each method on its own lattice. Against measurements, and as a share of their mean size, HSE06 missed the volumes of 12 dopants in Si, Ge, GaAs and diamond by 20% on average, the pressure shifts of 16 levels in Si, Ge, GaAs and InP by 19%, and the traceless dipoles of 6 defects in Si and diamond by 26%, with every clear sign right. Most of those levels' shifts are largely the band's own. No other host was checked, and so no oxide or nitride."], "members": [{"member": "Al on a site of Y", "HSE06": 2.2, "DD-r²SCAN": 1.5, "r²SCAN": 1.7}, {"member": "Ca on a site of Y", "HSE06": 5.4, "DD-r²SCAN": 5.0, "r²SCAN": 4.9, "HSEsol": 4.8}, {"member": "Ge on a site of Y", "HSE06": 7.9, "DD-r²SCAN": 7.1, "r²SCAN": 7.3}, {"member": "Hf on a site of Y", "HSE06": 3.4, "DD-r²SCAN": 2.9, "r²SCAN": 2.8}, {"member": "Si on a site of Y", "HSE06": 6.4, "DD-r²SCAN": 5.7, "r²SCAN": 5.8}, {"member": "Zr on a site of Y", "HSE06": 3.8, "DD-r²SCAN": 3.5, "r²SCAN": 3.6}], "agreement": {"margin": 0.7, "all methods": {"on_each_member's_sign": {"agree": 6, "disagree": 0}, "on_each_pair's_order": {"agree": 13, "disagree": 0, "too_close_to_tell": 2}}, "DD-r²SCAN against HSE06": {"on_each_member's_sign": {"agree": 6, "disagree": 0}, "on_each_pair's_order": {"agree": 13, "disagree": 0, "too_close_to_tell": 2}, "mean_difference": -0.567, "mean_absolute_difference_as_percent_of_the_mean_size": 11.7, "mean_absolute_difference_in_changes_between_members_as_percent_of_their_mean_size": 9.2}, "r²SCAN against HSE06": {"on_each_member's_sign": {"agree": 6, "disagree": 0}, "on_each_pair's_order": {"agree": 14, "disagree": 0, "too_close_to_tell": 1}, "mean_difference": -0.5, "mean_absolute_difference_as_percent_of_the_mean_size": 10.3, "mean_absolute_difference_in_changes_between_members_as_percent_of_their_mean_size": 6.1}}}]}